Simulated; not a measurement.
{"formula": "Sn3PoS8", "space_group": "R-3m", "property": "effective masses", "method": {"name": "r²SCAN+rVV10 without spin–orbit coupling or phonons, as the bare bands' conductivity masses, averaged over each edge's carriers at 300 K", "program": "The DFT code and BoltzTraP2 26.3.1", "known_error": "In our tests against HSE06 with spin–orbit coupling, r²SCAN's mean masses were 8% off for the electrons of 12 semiconductors and 13% off for the holes of nine, which were mostly too light."}, "notes": ["A carrier's mass is the harmonic mean over directions.", "The distance to the next band is the least at one k-point, among the states within 0.1 eV of the edge.", "Spin–orbit coupling on its heavy atoms can change the masses markedly.", "Coordinates of k are in the reciprocal axes of the conventional cell.", "The remaining notes are on the crystal's structure and ground state.", "Nearly all the compounds of Po from which the hull is built are copies of like elements' compounds, so a missing competing phase is likelier than usual."], "caution": "The crystal's structure or ground state is in some doubt; see the notes after the results.", "values": {"electron_mass_mₑ": 0.46, "electron_masses_by_direction_mₑ": {"in the ab plane": 0.41, "along c": 0.61}, "electron_density_of_states_mass_mₑ": 0.73, "effective_density_of_conduction_states_at_300_K_per_cm3": 1.6e+19, "conduction_bottom_at": "Γ", "distance_to_the_next_conduction_band_eV": 0.0, "hole_mass_mₑ": 0.96, "hole_masses_by_direction_mₑ": {"in the ab plane": 0.71, "along c": 3.2}, "hole_density_of_states_mass_mₑ": 3.9, "effective_density_of_valence_states_at_300_K_per_cm3": 2e+20, "valence_top_at": "near k = (0.29, 0.42, 0.5)", "distance_to_the_next_valence_band_eV": 0.4}, "structure": {"cell": {"a": 7.46, "c": 18.07}, "sites": [["Sn", "9d", 0.5, 0, 0.5], ["Po", "3b", 0, 0, 0.5], ["S", "6c", 0, 0, 0.2468], ["S", "18h", 0.1583, 0.8417, 0.0838]], "relaxed_in": "r²SCAN+rVV10", "starting_structure": "a guess, made by putting other elements into another crystal's structure, with its cell estimated from like compounds, by learned potentials and a fit to DFT's volumes"}, "ground_state": {"method": "r²SCAN+rVV10", "program": "dft", "energy_above_hull_meV_per_atom": 10, "magnetic_order": "none"}, "notes_on_the_results": {"notes": ["Two bands meet at the conduction bottom, to within 5 meV.", "The valence band comes within 0.02 eV of its top at a point near k = (0.29, 0.42, 0.5) too.", "The remaining notes are on the crystal's structure and ground state.", "The crystal's relaxation began in space group C2/m with 12 atoms in the primitive cell, and ended within 0.03 Å of the higher symmetry of space group R-3m.", "Spin–orbit coupling narrows the gap in r²SCAN+rVV10 little, if at all. In our tests on such compounds of Pb, Bi or Po, that gap was typically 20 to 30% narrower than HSE06's, which may itself be too wide."]}, "run_times": {"this_property": ["r²SCAN+rVV10 single point with band energies, 6 runs (12 atoms, 72 k-points): from 18 s (bands at 57 k-points) to 50 s (bands at 320 k-points) on 16 vCPUs (Intel Xeon), summing to 3.1 min.", "r²SCAN+rVV10 single point with band energies (12 atoms, 72 k-points, bands at 1 k-point): 54 s on 4 vCPUs (Intel Xeon).", "BoltzTraP2, band interpolation and Boltzmann transport (12 atoms, 5 bands, 717 irreducible k-points): 26 s on 4 vCPUs (AMD EPYC).", "Together these used 55 vCPU-minutes."]}}